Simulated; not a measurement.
{"material": "F-43m CdS(111)A on R3m InSe(0001)", "family": "junctions of semiconductors and insulators", "design": {"substrate": "InSe R3m", "film": "CdS F-43m", "fit": 1}, "method": "One abrupt interface between two stoichiometric slabs in vacuum, at 0 K, with the film strained to the substrate. Indices are on the axes of each space group's standard setting. Each crystal was relaxed beforehand in r²SCAN+rVV10 in VASP. The learned potential PET-MAD ranked its faces and endings, and with D3 chose the arrangement, and but for magnetic metals and some other magnets set the film's thinning and inner displacements and each slab's far face, which DFT holds as they are. r²SCAN+rVV10 in our DFT code (PAW, 480 eV, dipole correction) relaxed up to 6 Å on each side of the interface, and the same atoms of each slab alone, for up to three pairs of endings. The values are those of the pair with the highest work of separation less the cost of its two cuts, which is the potential's less what the bare slabs gain in DFT. Band edges are those of the unstrained bulk crystals in HSE06, plus any spin–orbit shift from r²SCAN in VASP, lined up by the atoms' potentials in each slab's middle, and followed to the interface along any field there.", "check_against_measurements": {"summary": "The valence offsets were compared with published measurements on 103 pairs, whatever face was measured, and the conduction offsets on 40, many of them derived from measured gaps. They were 0.91 and 0.93 eV off (root mean square). Half of the valence offsets were within 0.38 eV, but 19 missed by over 1 eV, and the worst by 3.9 eV. Sorted afterwards, those with a face that is said to be made neutral by a partly filled plane, or with a warning of a field, did no better than predicting no change, and those with a gap of over 6 eV were about 1.2 eV off. The work and the dipole are unchecked. About a fifth of the library was added after this comparison: most of its magnets, ordered alloys and semimetals, every crystal of over 24 atoms, and those with Pr, Nd or a noble gas.", "properties": {"valence offset": {"bar": "missed, with a mean error in a change of 0.92 eV, against a bar of 0.35 and 1.76 for predicting no change", "least_change_taken_as_resolved": "0.95 eV"}, "conduction offset": {"bar": "missed, with a mean error in a change of 0.70 eV, against a bar of 0.35 and 1.42 for predicting no change", "least_change_taken_as_resolved": "0.95 eV"}}}, "known_limit": "Our DFT code often warns that a k-mesh, which is shifted off Γ, lacks the crystal's symmetry. For 107 bulk crystals with that warning, the HSE06 gaps were within 0.1 eV of VASP's. Its effect on the slabs is untested.", "warnings": ["Nothing tests how far the two crystals would react in time, or whether this interface could be grown. Other faces, endings or oxygen contents can give very different values."], "caution": "Some of these results are doubtful; see the notes after them.", "substrate": {"formula": "InSe", "space_group": "R3m", "lattice_lengths_A": [4.022, 4.022, 25.297], "face": "(0001)", "cells_in_the_ending": 1, "outer_planes_before_relaxing": "Se, In at 1.3 Å", "on_the_relaxed_bare_face": "each element's outermost atom lies at a depth of 0.0 Å for Se and 1.3 Å for In", "hse06_gap_eV": 1.12, "r2scan_rvv10_gap_without_spin_orbit_coupling_eV": 0.8, "spin_orbit_coupling_included": true, "bare_ionisation_energy_eV": 5.68, "bare_electron_affinity_eV": 4.55}, "film": {"formula": "CdS", "space_group": "F-43m", "lattice_lengths_A": [5.862, 5.862, 5.862], "face": "(111)A", "cells_in_the_ending": 4, "outer_planes_before_relaxing": "Cd₃, S₄ at 0.8 Å", "on_the_relaxed_bare_face": "each element's outermost atom lies at a depth of 0.0 Å for Cd and 0.1 Å for S", "note": "The lattice lengths are the unstrained crystal's, and the bare levels the strained film's.", "hse06_gap_eV": 2.11, "r2scan_rvv10_gap_without_spin_orbit_coupling_eV": 1.5, "spin_orbit_coupling_included": true, "bare_ionisation_energy_eV": 5.8, "bare_electron_affinity_eV": 3.69}, "fit": "4 cells of CdS(111)A on 4 of InSe(0001), with [1-10] along [1-210], in 56.0 Å² and 104 atoms; the film is strained by −3.0% and −3.0% in the plane and +2.8% along its normal", "values": {"valence_offset_eV": 0.27, "conduction_offset_eV": 1.25, "work_of_separation_J_per_m2": 0.37, "shortest_distance_across_A": 3.06, "interface_dipole_eV": 0.39, "alignment": "staggered (type II), with the lower conduction edge in InSe and the higher valence edge in CdS"}, "standard_errors": {"valence_offset_eV": 0.2, "conduction_offset_eV": 0.2, "interface_dipole_eV": 0.2}, "definitions": {"valence_offset_eV": "The film's valence edge less the substrate's.", "conduction_offset_eV": "The film's conduction edge less the substrate's.", "work_of_separation_J_per_m2": "The energy to part the interface into two relaxed slabs, with the film still strained.", "shortest_distance_across_A": "The shortest distance between an atom of the substrate and one of the film.", "interface_dipole_eV": "How far joining raises the film's levels against the substrate's, from where a common vacuum level puts them.", "standard_errors": "Rough allowances for tied endings, a field in a slab, charge in r²SCAN's bands or a semimetal's gap on the k-mesh. They aren't statistical, and leave out the method's own error."}, "search": ["the learned potential PET-MAD, with D3's dispersion, relaxed 32 placings of 2 pairs of endings, and has a work of separation of 0.44 J/m² for this one", "InSe ends, before relaxing and in one cell of its face, in Se, In at 1.3 Å", "CdS(111)A is made neutral by a partly filled outer plane, and ends, before relaxing and in 4 cells of its face, in Cd₃, S₄ at 0.8 Å"], "other_endings": ["in the same DFT with CdS ending in S, Cd₄ at 2.5 Å, which ranks 0.26 J/m² behind: valence offset −0.80 eV, conduction offset +0.18 eV, dipole +0.08 eV and work of separation 0.21 J/m², with a bare ionisation energy of 6.56 eV for CdS and S–Se nearest across (its joined cell's furthest atom, of S, moved 2.47 Å; less sure, for a field in a slab, a rearranged joined cell and a rearranged bare slab)"], "bonding": "shortest distance across 3.06 Å (Cd–Se, the film's atom first); contacts within 1.17 times their covalent radii and 0.7 Å of both atoms' shortest: Cd–Se 5.4 per nm² at 3.06 Å", "structure": {"cell_A": [[8.044, 0.0, 0.0], [-4.022, 6.966, 0.0], [0.0, 0.0, 60.48]], "symbols": "Se In In Se Se In In Se Se In In Se Se In In Se Se In In Se Se In In Se Se In In Se Se In In Se Se In In Se Se In In Se Se In In Se Se In In Se Cd S S S S Cd Cd Cd Cd S S S S Cd Cd Cd Cd S S S S Cd Cd Cd Cd S S S S Cd Cd Cd Cd S S S S Cd Cd Cd Cd S S S S Cd Cd Cd Cd S S S S Cd Cd Cd", "substrate_atoms": 48, "positions_from_the_learned_potential_A": [[2.02, 3.49, 6.54], [0.0, 2.33, 7.82], [-0.0, 2.32, 10.61], [4.02, 0.0, 11.88], [-0.0, 2.32, 14.99], [2.01, 1.16, 16.26], [2.01, 1.16, 19.04], [0.0, 2.32, 20.31], [2.01, 1.16, 23.42], [0.0, 0.0, 24.68], [6.04, 3.47, 27.47], [2.01, 1.15, 28.84], [4.03, 0.01, 6.54], [-2.01, 5.81, 7.82], [-2.01, 5.81, 10.61], [2.01, 3.48, 11.88], [-2.01, 5.81, 14.99], [0.0, 4.64, 16.26], [0.0, 4.64, 19.04], [-2.01, 5.81, 20.31], [-0.0, 4.64, 23.42], [-2.01, 3.48, 24.67], [0.05, 0.02, 27.48], [0.01, 4.64, 28.72], [-2.01, 3.49, 6.54], [4.03, 2.33, 7.82], [4.02, 2.32, 10.61], [8.04, 0.0, 11.88], [4.02, 2.32, 14.99], [6.03, 1.16, 16.26], [6.03, 1.16, 19.04], [4.02, 2.32, 20.31], [6.03, 1.16, 23.42], [4.02, 0.0, 24.69], [2.01, 3.41, 27.48], [6.03, 1.14, 28.72], [0.0, 0.01, 6.54], [2.02, 5.81, 7.82], [2.01, 5.81, 10.61], [6.03, 3.48, 11.88], [2.01, 5.81, 14.99], [4.02, 4.64, 16.26], [4.02, 4.64, 19.04], [2.01, 5.81, 20.31], [4.02, 4.64, 23.42], [2.01, 3.48, 24.68], [3.97, 0.02, 27.48], [4.01, 4.64, 28.72], [-2.0, 5.77, 53.94], [1.98, 3.44, 53.05], [-2.02, 3.52, 52.89], [4.07, 6.86, 52.92], [-0.08, 6.91, 52.89], [1.97, 1.3, 51.86], [6.04, 1.13, 52.12], [3.86, 4.5, 51.86], [0.14, 4.54, 51.86], [1.99, 1.12, 49.36], [6.01, 1.12, 49.53], [4.0, 4.6, 49.37], [-0.02, 4.6, 49.36], [-2.03, 5.76, 48.46], [1.99, 5.76, 48.46], [4.0, 2.28, 48.46], [-0.02, 2.28, 48.46], [-2.03, 5.76, 45.94], [1.99, 5.76, 45.94], [4.0, 2.28, 45.94], [-0.02, 2.28, 45.94], [6.01, 3.44, 44.98], [1.99, 3.44, 44.98], [-0.02, 6.92, 44.98], [4.0, 6.92, 44.98], [6.01, 3.44, 42.46], [1.99, 3.44, 42.46], [-0.02, 6.92, 42.46], [4.0, 6.92, 42.46], [6.01, 1.12, 41.5], [1.99, 1.12, 41.5], [-0.02, 4.6, 41.5], [4.0, 4.6, 41.5], [6.01, 1.12, 38.98], [1.99, 1.12, 38.98], [-0.02, 4.6, 38.98], [4.0, 4.6, 38.98], [1.99, 5.76, 38.02], [-2.03, 5.76, 38.02], [-0.02, 2.28, 38.02], [4.0, 2.28, 38.02], [1.99, 5.77, 35.47], [-2.03, 5.79, 35.53], [-0.0, 2.28, 35.53], [4.0, 2.29, 35.53], [2.0, 3.43, 34.5], [6.02, 3.45, 34.62], [4.02, 6.95, 34.51], [-0.04, 6.95, 34.51], [2.01, 3.19, 32.0], [6.02, 3.47, 32.1], [0.24, 0.13, 32.01], [3.76, 0.13, 32.01], [6.02, 0.98, 31.7], [3.88, 4.71, 31.7], [0.13, 4.71, 31.71]], "relaxed_positions_A": [[2.02, 3.49, 6.54], [0.0, 2.33, 7.82], [0.0, 2.32, 10.61], [4.02, 0.0, 11.88], [0.0, 2.32, 14.99], [2.01, 1.16, 16.26], [2.01, 1.16, 19.04], [0.0, 2.32, 20.31], [2.01, 1.16, 23.42], [0.0, 0.0, 24.69], [6.03, 3.48, 27.46], [2.01, 1.16, 28.83], [4.03, 0.01, 6.54], [-2.01, 5.81, 7.82], [-2.01, 5.81, 10.61], [2.01, 3.48, 11.88], [-2.01, 5.81, 14.99], [0.0, 4.64, 16.26], [0.0, 4.64, 19.04], [-2.01, 5.81, 20.31], [0.0, 4.64, 23.42], [-2.01, 3.48, 24.68], [0.05, 0.02, 27.48], [0.0, 4.64, 28.7], [-2.01, 3.49, 6.54], [4.03, 2.33, 7.82], [4.02, 2.32, 10.61], [8.04, 0.0, 11.88], [4.02, 2.32, 14.99], [6.03, 1.16, 16.26], [6.03, 1.16, 19.04], [4.02, 2.32, 20.31], [6.03, 1.16, 23.42], [4.02, 0.0, 24.69], [2.01, 3.42, 27.48], [6.03, 1.15, 28.7], [0.0, 0.01, 6.54], [2.02, 5.81, 7.82], [2.01, 5.81, 10.61], [6.03, 3.48, 11.88], [2.01, 5.81, 14.99], [4.02, 4.64, 16.26], [4.02, 4.64, 19.04], [2.01, 5.81, 20.31], [4.02, 4.64, 23.42], [2.01, 3.48, 24.69], [3.97, 0.03, 27.48], [4.02, 4.64, 28.7], [-1.99, 5.78, 53.92], [2.0, 3.45, 53.03], [-2.01, 3.53, 52.87], [4.08, 6.87, 52.9], [-0.06, 6.92, 52.87], [1.98, 1.31, 51.84], [6.05, 1.14, 52.1], [3.87, 4.51, 51.84], [0.15, 4.55, 51.84], [2.0, 1.14, 49.34], [6.03, 1.13, 49.51], [4.01, 4.61, 49.35], [-0.01, 4.61, 49.34], [-2.02, 5.77, 48.44], [2.0, 5.77, 48.44], [4.01, 2.29, 48.44], [-0.01, 2.29, 48.44], [-2.02, 5.77, 45.92], [2.0, 5.77, 45.92], [4.01, 2.29, 45.92], [-0.01, 2.29, 45.92], [6.02, 3.45, 44.96], [2.0, 3.45, 44.96], [-0.01, 6.93, 44.96], [4.01, 6.93, 44.96], [6.02, 3.45, 42.44], [2.0, 3.45, 42.44], [-0.01, 6.93, 42.44], [4.01, 6.93, 42.44], [6.02, 1.13, 41.48], [2.0, 1.13, 41.48], [-0.01, 4.61, 41.48], [4.01, 4.61, 41.48], [6.02, 1.13, 38.96], [2.0, 1.13, 38.96], [-0.01, 4.61, 38.96], [4.01, 4.61, 38.96], [2.0, 5.77, 38.0], [-2.02, 5.77, 38.0], [-0.01, 2.29, 38.0], [4.01, 2.29, 38.0], [1.99, 5.78, 35.43], [-2.03, 5.79, 35.5], [-0.0, 2.29, 35.5], [4.0, 2.29, 35.5], [2.0, 3.43, 34.49], [6.03, 3.46, 34.61], [4.03, 6.95, 34.5], [-0.04, 6.96, 34.49], [2.01, 3.18, 31.97], [6.03, 3.46, 32.06], [0.24, 0.12, 31.97], [3.74, 0.14, 31.97], [6.02, 0.97, 31.76], [3.88, 4.7, 31.76], [0.14, 4.72, 31.76]], "largest_force_eV_per_A": 0.011}, "notes_on_the_results": {"warnings": ["The slab of CdS carries a field, by which its levels are put 0.38 eV lower at the interface than in its middle. The values are less sure for that.", "CdS's bare levels, and so the dipole, are those of its partly filled plane, and may be far from a real surface's. So may the line-up, where the crystals hardly bond.", "In r²SCAN's narrower gaps the two crystals' bands overlap, so charge that passes between them may make the offsets too small."]}, "run_times": ["structure search with the learned potential PET-MAD and D3 (104 atoms): 234 s on 16 vCPUs (AMD EPYC).", "r²SCAN+rVV10 potentials and edges of a bulk crystal in our DFT code, 2 runs (2 to 4 atoms): 8 to 13 s each on 16 vCPUs (Intel Xeon).", "HSE06 band edges of a bulk crystal in our DFT code, 2 runs (2 to 4 atoms): 7 to 13 s each on 16 vCPUs (AMD EPYC, Intel Xeon).", "r²SCAN+rVV10 relaxation of a slab in our DFT code, 5 runs (48 to 104 atoms): 28 to 219 s each on 16 vCPUs (AMD EPYC, Intel Xeon).", "r²SCAN+rVV10 single point of a slab in our DFT code, 5 runs (48 to 104 atoms): 56 to 607 s each on 16 vCPUs (AMD EPYC, Intel Xeon)."]}